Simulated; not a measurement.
{"property": "nucleation of a metal on a surface: a small cluster, flat against heaped", "metal": "Sn", "atoms": 3, "substrate": "Cu(111)", "series": ["Sn clusters on Cu(111), by the number of atoms", "Clusters of 3 atoms on Cu(111), by the metal", "Clusters of 3 Sn atoms, by the substrate"], "slab": "The slab was cut from the bulk crystal, and its lowest 32 atoms are held. Its cell has 64 atoms.", "method": "Plane-wave PAW DFT, with a dipole correction, a 3×3 k-mesh and 0.15 eV of Gaussian smearing, from which the energies are extrapolated to none. r²SCAN+rVV10 (cutoff 450 eV) chose the structures. RPBE (420 eV) and PBEsol (420 eV) relaxed those again wherever they give a value, with no wider search. Each of these has its own lattice constant. In the DFT code each final energy had a search for lower electronic states with collinear spins, which doesn't try every magnetic order. There is no spin–orbit, zero-point or thermal term, and no vibrations were calculated. The free atom is in each method's lowest state, which needn't be the real atom's.", "search": "The learned potentials PET-MAD-S v1.6.0 and PET-OMat-S v1.0.0 (with D3) relaxed 200 random, grown and altered starts, and any that split or came within 4.3 Å of its periodic image was dropped. r²SCAN+rVV10 at 450 eV on a 2×2 k-mesh shifted off Γ began to relax 9 of their low structures, and went on with 6, of which 4 had the full settings. A potential also chose some of the relaxations' steps, but every structure here ends on DFT's own forces (at most 0.06 eV/Å, or 0.08 in the other relaxed methods).", "definitions": "A cluster is heaped if an atom sits on top of others, or stands over 1.2 Å above one and clearly further from the slab, so an upright one counts. Any other is called flat, and can be tilted, puckered or even three-dimensional. Either may be a saddle. One under which a bond of the slab has parted counts apart, as reacted. Reactions, alloying and defects weren't searched for. But for their difference, the energies are of the lower of flat and heaped, and a positive binding is a gain.", "known_errors": "This method missed our own marks against measurements. In r²SCAN+rVV10, dimers' binding on metals had a median error of 47% (0.09 eV; always guessing the measured median gives 34%), too strong in 6 of 14, with the right sign in 10 of 11 changes over 0.1 eV. Lone atoms' binding, nearly all on metals, had a median error of 26% (0.53 eV; always guessing the measured median gives 15%), too strong in 21 of 26, with the right sign in 48 of 62 changes over 0.1 eV. Whether the flat cluster of six is the lower gave the observed wetting in 50 of 59 pairs, and wrongly said 'wets' in 9 and 'does not wet' in 0, while guessing that metals alone are wetted gets 50. No nitride, silica or passivated face was among these. A search of twice the effort from another seed, on 25 random pairs of this sort, ended over 0.1 eV lower for 8 of 129 structures and as much higher for 1 (by at most 1.2 eV, or 11% of that one's binding against free atoms). It found 6 forms that the first hadn't, and missed 3. With a denser mesh (and a metal one layer thicker) or a wider sheet, the binding per atom of 12 clusters of four against free atoms moved by at most 0.09 eV (2%). Heaped less flat moved by at most 0.11 eV (10% of its mean size), but for one case whose new search missed the lowest heap, by 2.0 eV.", "doubts": ["Some of these results are doubtful; see the notes after them."], "energies_eV": {"heaped less flat, for the whole cluster (positive if flat is lower)": {"r²SCAN+rVV10": 1.39, "RPBE": 1.06, "PBEsol": 1.38}, "binding per atom, against lone adatoms": {"r²SCAN+rVV10": 0.28, "RPBE": 0.26, "PBEsol": 0.3}, "binding of the last atom, against a lone adatom": {"r²SCAN+rVV10": 0.49, "RPBE": 0.44, "PBEsol": 0.53}, "binding per atom, against free atoms": {"r²SCAN+rVV10": 3.89, "RPBE": 3.09, "PBEsol": 4.01}}, "agreement_on_the_sign": {"heaped less flat, for the whole cluster (positive if flat is lower)": "all 3 methods agree", "binding per atom, against lone adatoms": "all 3 methods agree"}, "structures_in_r²SCAN+rVV10": {"surface_cell_ang": [[10.07, 0.0], [5.04, 8.72]], "flat": {"shape": "planar", "raised_atoms": 0, "distances_between_neighbours_ang": [3.06, 3.06, 3.06], "each_atom's_nearest_in_the_slab_ang": ["Cu 2.56, Cu 2.74, Cu 2.74", "Cu 2.56, Cu 2.73, Cu 2.74", "Cu 2.56, Cu 2.73, Cu 2.74"], "heights_over_the_clean_slab's_highest_atom_but_H_ang": [2.23, 2.23, 2.23], "largest_move_of_a_slab_atom_but_H_ang": 0.06, "bader_charge_e": 0.59, "atoms'_Hirshfeld_moments_muB": [0.0, 0.0, 0.0], "moment_of_the_cell_muB": 0.0, "work_function_eV": 4.68, "binding_within_the_cluster_lifted_off_and_frozen_eV": 5.32, "binding_of_that_frozen_cluster_to_the_slab_eV": 6.35, "distance_to_its_periodic_image_ang": 7.0, "atoms_from_its_middle_ang": ["Sn -1.53 0.88 0.00", "Sn 0.00 -1.77 0.00", "Sn 1.53 0.89 0.00"], "nearest_slab_atoms_ang": ["Cu -2.56 1.48 -2.27", "Cu 2.57 1.48 -2.27", "Cu 0.00 -2.97 -2.26", "Cu 0.00 1.47 -2.19", "Cu 1.28 -0.74 -2.19", "Cu -1.27 -0.74 -2.19"]}, "heaped": {"shape": "planar", "raised_atoms": 1, "distances_between_neighbours_ang": [2.81, 2.81, 3.15], "each_atom's_nearest_in_the_slab_ang": ["Cu 2.58, Cu 2.59, Cu 2.65", "Cu 4.47", "Cu 2.58, Cu 2.58, Cu 2.68"], "heights_over_the_clean_slab's_highest_atom_but_H_ang": [2.13, 4.46, 2.14], "largest_move_of_a_slab_atom_but_H_ang": 0.06, "bader_charge_e": 0.39, "atoms'_Hirshfeld_moments_muB": [0.0, 0.0, 0.0], "moment_of_the_cell_muB": 0.0, "work_function_eV": 4.34, "binding_within_the_cluster_lifted_off_and_frozen_eV": 5.5, "binding_of_that_frozen_cluster_to_the_slab_eV": 4.77, "distance_to_its_periodic_image_ang": 7.5, "atoms_from_its_middle_ang": ["Sn 1.36 0.80 -0.78", "Sn 0.02 -0.03 1.55", "Sn -1.38 -0.77 -0.77"], "nearest_slab_atoms_ang": ["Cu -2.54 0.04 -2.92", "Cu -1.25 -2.19 -2.92", "Cu 1.28 2.25 -2.92", "Cu 2.57 0.02 -2.92", "Cu 0.01 0.03 -2.92"]}}, "lone_adatom": {"binding_against_the_free_atom_eV": {"r²SCAN+rVV10": 3.61, "RPBE": 2.83, "PBEsol": 3.71}, "in_r²SCAN+rVV10": {"each_atom's_nearest_in_the_slab_ang": ["Cu 2.58, Cu 2.58, Cu 2.58"], "heights_over_the_clean_slab's_highest_atom_but_H_ang": [2.09], "largest_move_of_a_slab_atom_but_H_ang": 0.06, "bader_charge_e": 0.37, "atoms'_Hirshfeld_moments_muB": [0.0], "moment_of_the_cell_muB": 0.0, "work_function_eV": 4.68}}, "free_atom's_unpaired_electrons": {"r²SCAN+rVV10": 2.0, "RPBE": 2.0, "PBEsol": 2.0}, "clean_slab_in_r²SCAN+rVV10": {"work_function_eV": 4.93}, "other_runs": "Those of the lone adatom, the clean slab and the other references are in this pair's record of two atoms, and each smaller cluster's in its own.", "notes_on_the_results": {"doubts": ["The program questioned the state or energy of the free atom in PBEsol (fractionally_occupied_shell)."]}, "run_times": ["search for a cluster's structures on the learned potential PET-MAD-S v1.6.0 (67 atoms): 200 s on 8 vCPUs (Intel Xeon).", "search for a cluster's structures on the learned potential PET-OMat-S v1.0.0 (67 atoms): 115 s on 8 vCPUs (Intel Xeon).", "r²SCAN+rVV10 points of a first look at a cluster (first steps chosen on PET-MAD-S v1.6.0, corrected to them), in the DFT code, 5 runs (67 atoms): 61 to 158 s each on 8 vCPUs (AMD EPYC, AMD EPYC 9755, Intel Xeon).", "r²SCAN+rVV10 points of a first look at a cluster (first steps chosen on PET-OMat-S v1.0.0, corrected to them), in the DFT code, 4 runs (67 atoms): 94 to 157 s each on 8 vCPUs (Intel Xeon).", "r²SCAN+rVV10 points that relax a cluster, with the search for lower states (first steps chosen on PET-OMat-S v1.0.0, corrected to them), in the DFT code, 2 runs (67 atoms): 559 to 679 s each on 16 vCPUs (AMD EPYC, Intel Xeon).", "r²SCAN+rVV10 points that relax a cluster, with the search for lower states (first steps chosen on PET-MAD-S v1.6.0, corrected to them), in the DFT code, 2 runs (67 atoms): 562 to 986 s each on 16 vCPUs (Intel Xeon).", "RPBE points that relax a cluster, with the search for lower states (first steps chosen on PET-OMat-S v1.0.0, corrected to them), in the DFT code (67 atoms): 266 s on 16 vCPUs (Intel Xeon).", "PBEsol points that relax a cluster, with the search for lower states (first steps chosen on PET-OMat-S v1.0.0, corrected to them), in the DFT code (67 atoms): 432 s on 16 vCPUs (AMD EPYC 9755).", "r²SCAN+rVV10 single points of a cluster lifted off its slab, with the search for lower states, in the DFT code, 2 runs (3 atoms): 50 to 76 s each on 8 vCPUs (AMD EPYC 9755).", "RPBE points that relax a cluster, with the search for lower states (first steps chosen on PET-MAD-S v1.6.0, corrected to them), in the DFT code (67 atoms): 495 s on 16 vCPUs (Intel Xeon).", "PBEsol points that relax a cluster, with the search for lower states (first steps chosen on PET-MAD-S v1.6.0, corrected to them), in the DFT code (67 atoms): 186 s on 16 vCPUs (AMD EPYC)."]}